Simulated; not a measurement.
{"formula": "Ba4Hf3TiO12", "space_group": "Amm2", "property": "infrared spectrum", "method": {"name": "r²SCAN, from the harmonic vibrations at Γ and the Born charges", "program": "dft", "known_error": "In our tests of r²SCAN on 200 measured infrared and Raman lines of 41 crystals, half of the frequencies were within 1.6% and nine in ten within 7%, soft ones worst, but no intensity was compared with a measurement."}, "notes": ["By symmetry, the optical modes are 10A2, seen in Raman spectra alone; and 18A1 + 16B1 + 13B2, seen in both Raman and infrared spectra.", "Only a few kinds of bond are examined in naming a mode's motion, so it may also stretch others.", "The lines are at their harmonic, transverse frequencies. Stability away from Γ wasn't calculated. Intensities are areas, averaged over directions and for a mole of the formula as it's written. A relative one has the largest as 100, and is null where symmetry forbids the line. Brackets give the direction of the field that is absorbed. Only the main shares of the kinetic energy are given.", "The values leave out spin–orbit coupling.", "The remaining notes are on the crystal's structure and ground state.", "In a wide-gap oxide of Ti, V, Nb, Ta, Mo or W, the gap in r²SCAN is typically 0 to 15% below the measured edge of absorption, by our tests."], "values": {"infrared_active_lines": 47, "strongest_line_cm-1": 187, "its_intensity_km_per_mol": 4825, "total_intensity_km_per_mol": 24646, "highest_polar_longitudinal_frequency_cm-1": 728, "lines": [{"frequency_cm-1": 60, "symmetry": "B1 (∥ a)", "relative_intensity": 0, "raman_active": true, "kinetic_energy": "Ba 49%, Hf 44%"}, {"frequency_cm-1": 60, "symmetry": "A2", "relative_intensity": null, "raman_active": true, "kinetic_energy": "Ba 50%, Hf 44%"}, {"frequency_cm-1": 65, "symmetry": "B2 (∥ b)", "relative_intensity": 0, "raman_active": true, "kinetic_energy": "Ba 62%, Hf 26%"}, {"frequency_cm-1": 65, "symmetry": "A1 (∥ c)", "relative_intensity": 0, "raman_active": true, "kinetic_energy": "Ba 61%, Hf 27%"}, {"frequency_cm-1": 91, "symmetry": "A2", "relative_intensity": null, "raman_active": true, "kinetic_energy": "Ba 100%"}, {"frequency_cm-1": 91, "symmetry": "B1 (∥ a)", "relative_intensity": 0, "raman_active": true, "kinetic_energy": "Ba 99%"}, {"frequency_cm-1": 105, "symmetry": "A1 (∥ c)", "relative_intensity": 0, "raman_active": true, "kinetic_energy": "Hf 58%, Ba 31%"}, {"frequency_cm-1": 105, "symmetry": "B2 (∥ b)", "relative_intensity": 0, "raman_active": true, "kinetic_energy": "Hf 67%, Ba 23%"}, {"frequency_cm-1": 107, "symmetry": "A1 (∥ c)", "relative_intensity": 0, "raman_active": true, "kinetic_energy": "Ba 59%, Hf 31%"}, {"frequency_cm-1": 108, "symmetry": "B1 (∥ a)", "relative_intensity": 0, "raman_active": true, "kinetic_energy": "Ba 73%, Hf 18%"}, {"frequency_cm-1": 114, "symmetry": "A2", "relative_intensity": null, "raman_active": true, "kinetic_energy": "Ba 50%, Hf 40%"}, {"frequency_cm-1": 114, "symmetry": "A1 (∥ c)", "relative_intensity": 7, "raman_active": true, "kinetic_energy": "Ba 54%, Hf 33%"}, {"frequency_cm-1": 114, "symmetry": "B1 (∥ a)", "relative_intensity": 2, "raman_active": true, "kinetic_energy": "Ba 61%, Hf 28%"}, {"frequency_cm-1": 114, "symmetry": "B2 (∥ b)", "relative_intensity": 9, "raman_active": true, "kinetic_energy": "Ba 57%, Hf 29%"}, {"frequency_cm-1": 120, "symmetry": "B1 (∥ a)", "relative_intensity": 11, "raman_active": true, "kinetic_energy": "Ba 58%, Hf 27%"}, {"frequency_cm-1": 142, "symmetry": "A1 (∥ c)", "relative_intensity": 0, "raman_active": true, "kinetic_energy": "Ba 99%"}, {"frequency_cm-1": 149, "symmetry": "A1 (∥ c)", "relative_intensity": 0, "raman_active": true, "kinetic_energy": "Hf 57%, Ba 32%"}, {"frequency_cm-1": 153, "symmetry": "B2 (∥ b)", "relative_intensity": 15, "raman_active": true, "kinetic_energy": "O 48%, Ti 32%", "motion": "shifts TiO₄ groups"}, {"frequency_cm-1": 158, "symmetry": "A1 (∥ c)", "relative_intensity": 15, "raman_active": true, "kinetic_energy": "O 45%, Ti 29%, Ba 18%", "motion": "shifts TiO₄ groups"}, {"frequency_cm-1": 164, "symmetry": "B1 (∥ a)", "relative_intensity": 0, "raman_active": true, "kinetic_energy": "Hf 74%"}, {"frequency_cm-1": 187, "symmetry": "B1 (∥ a)", "relative_intensity": 100, "raman_active": true, "kinetic_energy": "O 68%, Hf 30%"}, {"frequency_cm-1": 206, "symmetry": "B2 (∥ b)", "relative_intensity": 51, "raman_active": true, "kinetic_energy": "O 79%, Hf 19%"}, {"frequency_cm-1": 207, "symmetry": "A1 (∥ c)", "relative_intensity": 52, "raman_active": true, "kinetic_energy": "O 79%, Hf 19%"}, {"frequency_cm-1": 213, "symmetry": "A2", "relative_intensity": null, "raman_active": true, "kinetic_energy": "O 88%"}, {"frequency_cm-1": 215, "symmetry": "B1 (∥ a)", "relative_intensity": 1, "raman_active": true, "kinetic_energy": "O 87%"}, {"frequency_cm-1": 219, "symmetry": "B2 (∥ b)", "relative_intensity": 3, "raman_active": true, "kinetic_energy": "O 90%"}, {"frequency_cm-1": 220, "symmetry": "A1 (∥ c)", "relative_intensity": 5, "raman_active": true, "kinetic_energy": "O 90%"}, {"frequency_cm-1": 222, "symmetry": "A2", "relative_intensity": null, "raman_active": true, "kinetic_energy": "O 99%"}, {"frequency_cm-1": 231, "symmetry": "B2 (∥ b)", "relative_intensity": 11, "raman_active": true, "kinetic_energy": "O 95%"}, {"frequency_cm-1": 235, "symmetry": "A1 (∥ c)", "relative_intensity": 7, "raman_active": true, "kinetic_energy": "O 97%"}, {"frequency_cm-1": 239, "symmetry": "B2 (∥ b)", "relative_intensity": 0, "raman_active": true, "kinetic_energy": "O 100%"}, {"frequency_cm-1": 242, "symmetry": "B1 (∥ a)", "relative_intensity": 9, "raman_active": true, "kinetic_energy": "O 48%, Ti 45%"}, {"frequency_cm-1": 246, "symmetry": "A2", "relative_intensity": null, "raman_active": true, "kinetic_energy": "O 100%"}, {"frequency_cm-1": 259, "symmetry": "A2", "relative_intensity": null, "raman_active": true, "kinetic_energy": "O 99%"}, {"frequency_cm-1": 263, "symmetry": "B1 (∥ a)", "relative_intensity": 0, "raman_active": true, "kinetic_energy": "O 96%"}, {"frequency_cm-1": 264, "symmetry": "B2 (∥ b)", "relative_intensity": 0, "raman_active": true, "kinetic_energy": "O 98%"}, {"frequency_cm-1": 284, "symmetry": "A1 (∥ c)", "relative_intensity": 2, "raman_active": true, "kinetic_energy": "O 97%", "motion": "bends TiO₄ groups"}, {"frequency_cm-1": 286, "symmetry": "A2", "relative_intensity": null, "raman_active": true, "kinetic_energy": "O 100%", "motion": "turns TiO₄ groups"}, {"frequency_cm-1": 299, "symmetry": "B1 (∥ a)", "relative_intensity": 0, "raman_active": true, "kinetic_energy": "O 98%", "motion": "turns TiO₄ groups"}, {"frequency_cm-1": 323, "symmetry": "A2", "relative_intensity": null, "raman_active": true, "kinetic_energy": "O 100%", "motion": "bends TiO₄ groups"}, {"frequency_cm-1": 327, "symmetry": "B2 (∥ b)", "relative_intensity": 29, "raman_active": true, "kinetic_energy": "Ti 50%, O 49%"}, {"frequency_cm-1": 354, "symmetry": "A1 (∥ c)", "relative_intensity": 18, "raman_active": true, "kinetic_energy": "O 54%, Ti 46%", "motion": "bends TiO₄ groups"}, {"frequency_cm-1": 404, "symmetry": "A1 (∥ c)", "relative_intensity": 0, "raman_active": true, "kinetic_energy": "O 89%"}, {"frequency_cm-1": 409, "symmetry": "B1 (∥ a)", "relative_intensity": 0, "raman_active": true, "kinetic_energy": "O 86%"}, {"frequency_cm-1": 475, "symmetry": "B2 (∥ b)", "relative_intensity": 10, "raman_active": true, "kinetic_energy": "O 98%", "motion": "stretches Ti–O antisymmetrically"}, {"frequency_cm-1": 485, "symmetry": "B1 (∥ a)", "relative_intensity": 0, "raman_active": true, "kinetic_energy": "O 72%, Ti 26%", "motion": "bends TiO₄ groups"}, {"frequency_cm-1": 510, "symmetry": "B1 (∥ a)", "relative_intensity": 47, "raman_active": true, "kinetic_energy": "O 92%", "motion": "stretches Hf–O"}, {"frequency_cm-1": 515, "symmetry": "B2 (∥ b)", "relative_intensity": 4, "raman_active": true, "kinetic_energy": "O 99%", "motion": "stretches Hf–O"}, {"frequency_cm-1": 516, "symmetry": "A1 (∥ c)", "relative_intensity": 2, "raman_active": true, "kinetic_energy": "O 99%", "motion": "stretches Hf–O"}, {"frequency_cm-1": 518, "symmetry": "A2", "relative_intensity": null, "raman_active": true, "kinetic_energy": "O 99%", "motion": "stretches Hf–O"}, {"frequency_cm-1": 522, "symmetry": "B1 (∥ a)", "relative_intensity": 7, "raman_active": true, "kinetic_energy": "O 99%", "motion": "stretches Hf–O"}, {"frequency_cm-1": 524, "symmetry": "B2 (∥ b)", "relative_intensity": 41, "raman_active": true, "kinetic_energy": "O 99%", "motion": "stretches Hf–O"}, {"frequency_cm-1": 526, "symmetry": "A1 (∥ c)", "relative_intensity": 32, "raman_active": true, "kinetic_energy": "O 99%", "motion": "stretches Hf–O"}, {"frequency_cm-1": 555, "symmetry": "A1 (∥ c)", "relative_intensity": 17, "raman_active": true, "kinetic_energy": "O 94%", "motion": "stretches Ti–O"}, {"frequency_cm-1": 701, "symmetry": "A1 (∥ c)", "relative_intensity": 0, "raman_active": true, "kinetic_energy": "O 97%", "motion": "stretches Ti–O"}, {"frequency_cm-1": 721, "symmetry": "B1 (∥ a)", "relative_intensity": 0, "raman_active": true, "kinetic_energy": "O 89%", "motion": "stretches Hf–O"}, {"frequency_cm-1": 728, "symmetry": "A1 (∥ c)", "relative_intensity": 0, "raman_active": true, "kinetic_energy": "O 99%", "motion": "stretches Hf–O"}]}, "structure": {"cell": {"a": 16.438, "b": 5.881, "c": 5.898}, "sites": [["Ba", "4c", 0.1272, 0, 0], ["Ba", "4c", 0.3808, 0, 0.0103], ["Hf", "2a", 0, 0, 0.4995], ["Hf", "4c", 0.2543, 0, 0.501], ["Ti", "2b", 0.5, 0, 0.5349], ["O", "4c", 0.1273, 0, 0.4989], ["O", "4c", 0.3822, 0, 0.4903], ["O", "4d", 0, 0.2501, 0.2495], ["O", "4e", 0.5, 0.2382, 0.7372], ["O", "8f", 0.2539, 0.2497, 0.7497]], "relaxed_in": "r²SCAN", "starting_structure": "a guess, made by putting other elements into another crystal's structure, and relaxing or resizing it with learned potentials"}, "ground_state": {"method": "r²SCAN", "program": "dft", "energy_above_hull_meV_per_atom": 2, "magnetic_order": "none"}, "notes_on_the_results": {"notes": ["The Born charges, as means over directions and each element's atoms, are 2.74 for Ba, 5.87 for Hf, 5.21 for Ti and −2.82 for O. A line's dipole needn't follow from the mean Born charges, since their principal values run from −4.70 to −1.68 for O."]}, "run_times": {"this_property": ["r²SCAN DFPT Γ-point phonons, permittivity and Born charges with their ground state (20 atoms, 32 k-points, further k-points of its own for the field's response): 80 s on 16 vCPUs (Intel Xeon)."]}}